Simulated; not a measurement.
{"formula": "Ca2Ag7Al3", "space_group": "P2/m", "property": "Bader charges", "method": {"name": "r²SCAN, with Bader's analysis of the density", "program": "our DFT code", "known_error": "In our tests on over 100 crystals, our DFT code's and VASP's mean charges of an element differed by 0.01 e in the median, and by about 0.3 e at most, in perchlorates, where our DFT code's match a calculation with all the electrons."}, "notes": ["Sites are numbered by element in the order of the structure's list, and are given only where an element's atoms differ by 0.05 e or more.", "A Bader charge is not an oxidation state: in a salt it's usually smaller, and in an alloy it also counts how the atoms share the space.", "Our own script averages the atoms' charges, and gives any maximum of the density on a bond between two like atoms of a non-metal or metalloid to those atoms.", "Electrons between the atoms, as in an electride, count as an atom's unless the density has a maximum there."], "structure": {"cell": {"a": 5.643, "b": 4.513, "c": 9.342, "beta": 90.73}, "sites": [["Ca", "2m", 0.2378, 0, 0.7505], ["Ag", "1b", 0, 0.5, 0], ["Ag", "1e", 0.5, 0.5, 0], ["Ag", "1f", 0, 0.5, 0.5], ["Ag", "2m", 0.2532, 0, 0.0967], ["Ag", "2m", 0.2784, 0, 0.4105], ["Al", "1h", 0.5, 0.5, 0.5], ["Al", "2n", 0.2488, 0.5, 0.2498]], "relaxed_in": "r²SCAN", "starting_structure": "a guess, made by putting other elements into another crystal's structure, and relaxing or resizing it with learned potentials"}, "values": {"mean_charges_e": {"Ca": 1.44, "Ag": -0.75, "Al": 0.79}, "charges_of_unlike_sites_e": {"Ag1": -0.58, "Ag2": -0.51, "Ag3": -0.83, "Ag4": -0.69, "Ag5": -0.99, "Al1": 0.62, "Al2": 0.88}, "mean_basin_volumes_Å3": {"Ca": 14.8, "Ag": 23.2, "Al": 15.2}}, "ground_state": {"method": "r²SCAN", "program": "our DFT code", "energy_above_hull_meV_per_atom": 1, "magnetic_order": "none"}, "run_times": {"this_property": ["Our DFT code, r²SCAN single point with Bader charges (12 atoms, 378 k-points): 19 s on 16 vCPUs (AMD EPYC)."]}}